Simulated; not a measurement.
{"material": "P-6m2 TaN(10-11) on Pnma Sn₂S₃(001)", "family": "metals on semiconductors and insulators", "design": {"substrate": "Sn2S3", "film": "TaN P-6m2", "fit": 1}, "method": "One abrupt interface between two stoichiometric slabs in vacuum, at 0 K, with the film strained to the substrate. Each crystal was relaxed beforehand in r²SCAN+rVV10 in VASP. The learned potential PET-MAD ranked its faces and endings, and with D3 chose the arrangement, and but for a ferromagnet set the film's thinning and inner displacements and each slab's far face, which DFT holds as they are. r²SCAN+rVV10 in our DFT code (PAW, 480 eV, dipole correction) relaxed up to 6 Å on each side of the interface, and the same atoms of each slab alone, for up to three pairs of endings. The values are those of the pair with the highest work of separation less what its two cuts cost in the potential. Band edges are those of the unstrained bulk crystals in HSE06, plus any spin–orbit shift from r²SCAN in VASP, lined up by the atoms' potentials in each slab's middle, and followed to the interface along any field there.", "check_against_measurements": {"summary": "The barriers were compared with published measurements on 249 pairs, whatever face was measured and with a pair's two barriers related by its measured gap, and were 0.45 eV off for electrons and 0.53 for holes (root mean square), with the largest misses on wide gaps. Their differences between two substrates under one metal beat predicting none, though for electrons only narrowly without the gaps of over 5 eV, but those between two metals on one substrate didn't: they were 0.44 eV off against 0.38, though 70% of those measured at 0.2 eV or more had the right sign. The works were compared with those of 62 pairs, mostly from liquid drops on ceramics or glass and then raised by 28% (the median by which the solid metals' calculated surface energies exceed their liquids' measured surface tensions), and were 0.76 J/m² too high on average, most of all on nitrides, SiC and diamond, and their differences were worse than predicting none (1.04 against 0.54 J/m²). The dipole is unchecked. Where two metals' barriers were calculated to differ by 0.65 eV or more, the measured difference was typically a third of that, so a ranking of metals is the calculation's, and may not hold in real contacts. The 25 electron barriers that were calculated at 0.6 eV or less, with 1.5 eV or more for holes, were 0.5 eV too low on average. About a fifth of the library was added after this comparison: most of its magnets, ordered alloys and semimetals, every crystal of over 24 atoms, and those with Pr, Nd or a noble gas. Eleven electron barriers with those metals, seven of them Cr's, were then 0.77 eV off, or 0.43 without Cr on BN, which was 2.2 eV too low. Three more were stopped unfinished.", "properties": {"electron barrier": {"bar": "missed, with an error in a change of substrate of 0.63 eV, against a bar of 0.40 and 1.31 for predicting no change", "least_change_taken_as_resolved": "0.65 eV"}, "hole barrier": {"bar": "missed, with an error in a change of substrate of 0.80 eV, against a bar of 0.40 and 1.71 for predicting no change", "least_change_taken_as_resolved": "0.8 eV"}}, "failed": {"a barrier's change between two metals on one substrate": "an error of 0.44 eV, against a bar of 0.40 and 0.38 for predicting no change", "work of separation": "an error in a change of 1.04 J/m², against a bar of 0.45 and 0.54 for predicting no change"}}, "warnings": ["Nothing tests whether the two crystals would react, or whether this interface could be grown. Other faces, endings or oxygen contents can give very different values."], "caution": "Some of these results are doubtful; see the notes after them.", "substrate": {"formula": "Sn2S3", "space_group": "Pnma", "lattice_lengths_A": [8.954, 3.755, 14.103], "face": "(001)", "cells_in_the_ending": 1, "outer_planes_before_relaxing": "S, Sn at 0.6 Å, S at 1.5 Å, Sn at 2.3 Å", "hse06_gap_eV": 1.22, "spin_orbit_coupling_included": true, "bare_ionisation_energy_eV": 5.61, "bare_electron_affinity_eV": 4.39}, "film": {"formula": "TaN", "space_group": "P-6m2", "lattice_lengths_A": [2.931, 2.931, 2.881], "face": "(10-11)", "cells_in_the_ending": 1, "outer_planes_before_relaxing": "Ta, N at 0.3 Å, Ta at 1.9 Å, N at 2.2 Å", "bare_work_function_eV": 4.25}, "fit": "6 cells of TaN(10-11) on 2 of Sn₂S₃(001), with [10-1-2] along [010], in 67.3 Å² and 164 atoms; the film is strained by +1.8% and −2.2% in the plane and +0.4% along its normal", "values": {"electron_barrier_eV": 0.94, "hole_barrier_eV": 0.29, "work_of_separation_J_per_m2": 3.15, "shortest_distance_across_A": 2.32, "interface_dipole_eV": -1.07}, "standard_errors": {}, "definitions": {"electron_barrier_eV": "The substrate's conduction edge less the Fermi level.", "hole_barrier_eV": "The Fermi level less the substrate's valence edge.", "work_of_separation_J_per_m2": "The energy to part the interface into two relaxed slabs, with the film still strained.", "shortest_distance_across_A": "The shortest distance between an atom of the substrate and one of the film.", "interface_dipole_eV": "How far joining raises the film's levels against the substrate's, from where a common vacuum level puts them."}, "search": ["the learned potential PET-MAD, with D3's dispersion, relaxed 32 placings, and has a work of separation of 2.90 J/m² for this one", "Sn₂S₃ ends, before relaxing and in one cell of its face, in S, Sn at 0.6 Å, S at 1.5 Å, Sn at 2.3 Å", "TaN ends, before relaxing and in one cell of its face, in Ta, N at 0.3 Å, Ta at 1.9 Å, N at 2.2 Å"], "other_endings": [], "bonding": "shortest distance across 2.32 Å (Ta–S, the film's atom first); contacts within 1.17 times their covalent radii and 0.7 Å of both atoms' shortest: Ta–S 11.9 per nm² at 2.32–2.52 Å", "structure": {"cell_A": [[7.51, 0.0, 0.0], [0.0, 8.954, 0.0], [0.0, 0.0, 53.76]], "symbols": "S Sn S Sn S S Sn S Sn S S Sn S Sn S S Sn S Sn S S Sn S Sn S S Sn S Sn S S Sn S Sn S S Sn S Sn S S Sn S Sn S S Sn S Sn S S Sn S Sn S S Sn S Sn S S Sn S Sn S S Sn S Sn S S Sn S Sn S S Sn S Sn S N Ta N Ta N Ta N Ta N Ta N Ta N Ta N Ta N Ta N Ta N Ta N Ta N Ta N Ta N Ta N Ta N Ta N Ta N Ta N Ta N Ta N Ta N Ta N Ta N Ta N Ta N Ta N Ta N Ta N Ta N Ta N Ta N Ta N Ta N Ta N Ta N Ta N Ta N Ta N Ta N Ta N Ta", "substrate_atoms": 80, "positions_from_the_learned_potential_A": [[2.81, 7.04, 6.51], [0.94, 8.74, 7.23], [0.93, 4.22, 7.98], [2.81, 5.85, 8.72], [2.81, 1.44, 9.49], [0.94, 7.45, 9.52], [0.94, 3.03, 10.24], [2.82, 4.66, 11.01], [2.82, 0.17, 11.89], [0.94, 1.92, 12.51], [0.94, 6.39, 13.58], [2.82, 4.65, 14.19], [2.82, 0.18, 15.07], [0.94, 7.49, 15.84], [0.94, 3.02, 16.51], [2.82, 5.93, 16.62], [2.82, 1.46, 17.3], [0.94, 8.78, 18.07], [0.94, 4.31, 18.94], [2.82, 2.56, 19.56], [2.82, 7.04, 20.63], [0.94, 8.78, 21.25], [0.94, 4.3, 22.12], [2.82, 5.94, 22.89], [2.82, 1.45, 23.56], [0.94, 7.5, 23.67], [0.94, 3.01, 24.35], [2.82, 4.65, 25.12], [2.82, 0.17, 25.99], [0.94, 1.92, 26.61], [0.94, 6.39, 27.68], [2.82, 4.65, 28.3], [2.81, 0.37, 28.91], [0.94, 7.79, 29.81], [0.89, 3.13, 30.6], [2.91, 5.8, 31.15], [2.64, 1.36, 31.39], [0.79, 8.3, 33.69], [0.97, 4.96, 32.53], [4.56, 1.19, 33.71], [6.57, 7.04, 6.51], [4.69, 8.74, 7.23], [4.69, 4.22, 7.98], [6.57, 5.85, 8.72], [6.57, 1.44, 9.49], [4.69, 7.45, 9.52], [4.69, 3.03, 10.24], [6.57, 4.66, 11.01], [6.57, 0.17, 11.89], [4.69, 1.92, 12.51], [4.69, 6.39, 13.58], [6.57, 4.65, 14.19], [6.57, 0.18, 15.07], [4.69, 7.49, 15.84], [4.69, 3.02, 16.51], [6.57, 5.93, 16.62], [6.57, 1.46, 17.3], [4.69, 8.78, 18.07], [4.69, 4.31, 18.94], [6.57, 2.56, 19.56], [6.57, 7.04, 20.63], [4.69, 8.78, 21.25], [4.69, 4.3, 22.12], [6.57, 5.94, 22.89], [6.57, 1.45, 23.56], [4.69, 7.5, 23.67], [4.69, 3.01, 24.35], [6.57, 4.65, 25.12], [6.57, 0.17, 25.99], [4.69, 1.92, 26.61], [4.69, 6.39, 27.68], [6.57, 4.65, 28.3], [6.59, 0.37, 28.89], [4.7, 7.82, 29.8], [4.66, 2.85, 30.68], [6.52, 5.89, 31.28], [6.62, 1.34, 31.41], [4.4, 7.07, 33.73], [4.71, 4.63, 32.51], [0.68, 2.44, 33.73], [0.34, 8.49, 47.25], [6.37, 7.0, 46.99], [5.8, 8.49, 45.41], [0.44, 8.49, 45.11], [7.44, 7.0, 43.49], [5.84, 8.49, 43.19], [5.33, 7.0, 41.61], [7.48, 7.0, 41.29], [6.98, 8.49, 39.73], [5.37, 7.0, 39.38], [1.12, 6.99, 37.81], [7.02, 8.48, 37.47], [6.53, 6.97, 36.01], [4.88, 5.52, 35.51], [4.09, 1.03, 47.25], [2.62, 8.49, 46.99], [2.05, 1.03, 45.41], [4.2, 1.03, 45.11], [3.68, 8.49, 43.49], [2.09, 1.03, 43.19], [1.57, 8.49, 41.61], [3.73, 8.49, 41.29], [3.22, 1.03, 39.72], [1.62, 8.49, 39.39], [4.88, 8.49, 37.82], [3.26, 1.03, 37.47], [2.78, 8.49, 36.03], [1.15, 6.97, 35.55], [0.34, 2.52, 47.25], [6.37, 1.03, 46.99], [5.8, 2.52, 45.41], [0.44, 2.52, 45.11], [7.44, 1.03, 43.49], [5.84, 2.52, 43.19], [5.33, 1.03, 41.61], [7.48, 1.03, 41.29], [6.98, 2.52, 39.72], [5.38, 1.03, 39.38], [1.12, 1.02, 37.82], [7.02, 2.51, 37.46], [6.54, 1.01, 36.03], [4.92, 8.52, 35.53], [4.09, 4.01, 47.25], [2.62, 2.52, 46.99], [2.05, 4.01, 45.41], [4.2, 4.02, 45.11], [3.68, 2.52, 43.49], [2.09, 4.01, 43.19], [1.57, 2.52, 41.61], [3.73, 2.52, 41.29], [3.22, 4.01, 39.72], [1.62, 2.52, 39.38], [4.88, 2.52, 37.81], [3.25, 4.02, 37.46], [2.77, 2.53, 36.0], [1.16, 0.97, 35.53], [0.34, 5.51, 47.25], [6.37, 4.02, 46.99], [5.8, 5.51, 45.41], [0.44, 5.51, 45.11], [7.44, 4.01, 43.49], [5.84, 5.51, 43.19], [5.33, 4.01, 41.61], [7.48, 4.01, 41.29], [6.97, 5.5, 39.72], [5.37, 4.01, 39.38], [1.11, 4.0, 37.79], [7.01, 5.49, 37.46], [6.51, 4.01, 35.95], [4.91, 2.55, 35.56], [4.09, 7.0, 47.25], [2.62, 5.51, 46.99], [2.05, 7.0, 45.41], [4.2, 7.0, 45.11], [3.68, 5.51, 43.49], [2.09, 7.0, 43.19], [1.57, 5.51, 41.61], [3.73, 5.5, 41.29], [3.22, 6.99, 39.72], [1.62, 5.5, 39.38], [4.87, 5.51, 37.79], [3.26, 7.0, 37.46], [2.75, 5.5, 35.96], [1.14, 4.01, 35.51]], "relaxed_positions_A": [[2.81, 7.04, 6.51], [0.94, 8.74, 7.23], [0.93, 4.22, 7.98], [2.81, 5.85, 8.72], [2.81, 1.44, 9.49], [0.94, 7.45, 9.52], [0.94, 3.03, 10.24], [2.82, 4.66, 11.01], [2.82, 0.17, 11.89], [0.94, 1.92, 12.51], [0.94, 6.39, 13.58], [2.82, 4.65, 14.19], [2.82, 0.18, 15.07], [0.94, 7.49, 15.84], [0.94, 3.02, 16.51], [2.82, 5.93, 16.62], [2.82, 1.46, 17.3], [0.94, 8.78, 18.07], [0.94, 4.31, 18.94], [2.82, 2.56, 19.56], [2.82, 7.04, 20.63], [0.94, 8.78, 21.25], [0.94, 4.3, 22.12], [2.82, 5.94, 22.89], [2.82, 1.45, 23.56], [0.94, 7.5, 23.67], [0.94, 3.01, 24.35], [2.82, 4.65, 25.12], [2.82, 0.17, 25.99], [0.94, 1.92, 26.61], [0.94, 6.39, 27.68], [2.82, 4.65, 28.3], [2.77, 0.36, 28.87], [0.91, 7.8, 29.78], [0.88, 3.13, 30.6], [2.87, 5.79, 31.13], [2.64, 1.32, 31.39], [0.82, 8.28, 33.67], [0.91, 5.0, 32.49], [4.59, 1.19, 33.7], [6.57, 7.04, 6.51], [4.69, 8.74, 7.23], [4.69, 4.22, 7.98], [6.57, 5.85, 8.72], [6.57, 1.44, 9.49], [4.69, 7.45, 9.52], [4.69, 3.03, 10.24], [6.57, 4.66, 11.01], [6.57, 0.17, 11.89], [4.69, 1.92, 12.51], [4.69, 6.39, 13.58], [6.57, 4.65, 14.19], [6.57, 0.18, 15.07], [4.69, 7.49, 15.84], [4.69, 3.02, 16.51], [6.57, 5.93, 16.62], [6.57, 1.46, 17.3], [4.69, 8.78, 18.07], [4.69, 4.31, 18.94], [6.57, 2.56, 19.56], [6.57, 7.04, 20.63], [4.69, 8.78, 21.25], [4.69, 4.3, 22.12], [6.57, 5.94, 22.89], [6.57, 1.45, 23.56], [4.69, 7.5, 23.67], [4.69, 3.01, 24.35], [6.57, 4.65, 25.12], [6.57, 0.17, 25.99], [4.69, 1.92, 26.61], [4.69, 6.39, 27.68], [6.57, 4.65, 28.3], [6.57, 0.36, 28.86], [4.67, 7.84, 29.8], [4.64, 2.82, 30.64], [6.46, 5.81, 31.17], [6.63, 1.31, 31.39], [4.53, 7.04, 33.71], [4.66, 4.57, 32.49], [0.76, 2.46, 33.72], [0.38, 8.48, 47.27], [6.42, 6.99, 47.02], [5.85, 8.48, 45.44], [0.49, 8.49, 45.13], [7.48, 6.99, 43.51], [5.89, 8.48, 43.22], [5.37, 6.99, 41.63], [7.53, 6.99, 41.31], [7.01, 8.48, 39.74], [5.41, 6.99, 39.41], [1.15, 7.0, 37.83], [7.05, 8.48, 37.5], [6.56, 6.98, 36.03], [4.91, 5.53, 35.55], [4.14, 1.02, 47.27], [2.66, 8.49, 47.02], [2.09, 1.02, 45.44], [4.24, 1.02, 45.13], [3.72, 8.48, 43.51], [2.13, 1.02, 43.22], [1.62, 8.48, 41.63], [3.77, 8.48, 41.31], [3.25, 1.02, 39.73], [1.65, 8.48, 39.41], [4.9, 8.48, 37.83], [3.29, 1.03, 37.49], [2.81, 8.49, 36.03], [1.16, 6.98, 35.57], [0.38, 2.51, 47.27], [6.42, 1.02, 47.02], [5.85, 2.52, 45.44], [0.49, 2.52, 45.13], [7.48, 1.02, 43.51], [5.89, 2.52, 43.22], [5.37, 1.02, 41.63], [7.53, 1.02, 41.31], [7.01, 2.51, 39.73], [5.41, 1.02, 39.41], [1.14, 1.02, 37.83], [7.05, 2.51, 37.48], [6.57, 1.01, 36.03], [4.95, 8.51, 35.55], [4.14, 4.01, 47.27], [2.66, 2.52, 47.02], [2.09, 4.01, 45.44], [4.24, 4.01, 45.13], [3.72, 2.51, 43.51], [2.13, 4.01, 43.22], [1.62, 2.51, 41.63], [3.77, 2.51, 41.31], [3.25, 4.01, 39.73], [1.65, 2.51, 39.4], [4.9, 2.51, 37.83], [3.28, 4.01, 37.48], [2.8, 2.52, 36.02], [1.18, 0.96, 35.55], [0.38, 5.5, 47.27], [6.42, 4.01, 47.02], [5.85, 5.5, 45.44], [0.49, 5.5, 45.13], [7.48, 4.01, 43.51], [5.89, 5.5, 43.22], [5.37, 4.01, 41.63], [7.53, 4.01, 41.31], [7.01, 5.5, 39.73], [5.41, 4.01, 39.4], [1.14, 4.0, 37.81], [7.04, 5.49, 37.48], [6.55, 4.01, 35.97], [4.91, 2.53, 35.58], [4.14, 6.99, 47.27], [2.66, 5.5, 47.02], [2.09, 6.99, 45.44], [4.24, 6.99, 45.13], [3.72, 5.5, 43.51], [2.13, 6.99, 43.22], [1.62, 5.5, 41.63], [3.77, 5.5, 41.31], [3.25, 6.99, 39.73], [1.65, 5.5, 39.41], [4.89, 5.5, 37.81], [3.29, 6.99, 37.48], [2.79, 5.5, 35.98], [1.15, 3.99, 35.55]], "largest_force_eV_per_A": 0.061}, "notes_on_the_results": {"known_limit": "The crystals have begun to react or mix, which the values include, where atoms have lost at least half of their shortest bonds to their own crystal and are bonded to the other: 2 S of Sn₂S₃ (from Sn to Ta). Against measurements of liquid metals on crystals with a gap, this method's works of separation did worse than predicting no change. They are those of ideal, clean faces, and can be many times the measured ones, above all on diamond, SiC and nitrides.", "warnings": ["The interface has rearranged, moving an atom of S in Sn₂S₃ by 2.3 Å. The work includes that, and another search could end elsewhere."]}, "run_times": ["structure search with the learned potential PET-MAD and D3 (164 atoms): 271 s on 16 vCPUs (AMD EPYC).", "r²SCAN+rVV10 potentials and edges of a bulk crystal in our DFT code (20 atoms): 20 s on 16 vCPUs (AMD EPYC).", "HSE06 band edges of a bulk crystal in our DFT code (20 atoms): 7 s on 60 vCPUs (AMD EPYC).", "r²SCAN+rVV10 relaxation of a slab in our DFT code, 3 runs (80 to 164 atoms): 50 to 449 s each on 16 vCPUs (AMD EPYC, Intel Xeon).", "r²SCAN+rVV10 single point of a slab in our DFT code, 3 runs (80 to 164 atoms): 40 to 308 s each on 16 vCPUs (AMD EPYC)."]}